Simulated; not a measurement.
{"material": "Pm-3m ScRh₃(100) on P-3m1 La₂O₃(0001)", "family": "metals on semiconductors and insulators", "design": {"substrate": "La2O3", "film": "ScRh3", "fit": 1}, "method": "One abrupt interface between two stoichiometric slabs in vacuum, at 0 K, with the film strained to the substrate. Indices are on the axes of each space group's standard setting. Each crystal was relaxed beforehand in r²SCAN+rVV10 in VASP. The learned potential PET-MAD ranked its faces and endings, and with D3 chose the arrangement, and but for magnetic metals and some other magnets set the film's thinning and inner displacements and each slab's far face, which DFT holds as they are. r²SCAN+rVV10 in our DFT code (PAW, 480 eV, dipole correction) relaxed up to 6 Å on each side of the interface, and the same atoms of each slab alone, for up to three pairs of endings. The values are those of the pair with the highest work of separation less the cost of its two cuts, which is the potential's less what the bare slabs gain in DFT. Band edges are those of the unstrained bulk crystals in HSE06, plus any spin–orbit shift from r²SCAN in VASP, lined up by the atoms' potentials in each slab's middle, and followed to the interface along any field there.", "check_against_measurements": {"summary": "The barriers were compared with published measurements on 249 pairs, whatever face was measured and with a pair's two barriers related by its measured gap, and were 0.45 eV off for electrons and 0.53 for holes (root mean square), with the largest misses on wide gaps. Their differences between two substrates under one metal beat predicting none, though for electrons only narrowly without the gaps of over 5 eV, but those between two metals on one substrate didn't: they were 0.44 eV off against 0.38, though 70% of those measured at 0.2 eV or more had the right sign. The works were compared with those of 62 pairs, mostly from liquid drops on ceramics or glass and then raised by 28% (the median by which the solid metals' calculated surface energies exceed their liquids' measured surface tensions), and were 0.76 J/m² too high on average, most of all on nitrides, SiC and diamond, and their differences were worse than predicting none (1.04 against 0.54 J/m²). The dipole is unchecked. Where two metals' barriers were calculated to differ by 0.65 eV or more, the measured difference was typically a third of that, so a ranking of metals is the calculation's, and may not hold in real contacts. The 25 electron barriers that were calculated at 0.6 eV or less, with 1.5 eV or more for holes, were 0.5 eV too low on average. About a fifth of the library was added after this comparison: most of its magnets, ordered alloys and semimetals, every crystal of over 24 atoms, and those with Pr, Nd or a noble gas. Eleven electron barriers with those metals, seven of them Cr's, were then 0.77 eV off, or 0.43 without Cr on BN, which was 2.2 eV too low. Three more were stopped unfinished.", "properties": {"electron barrier": {"bar": "missed, with an error in a change of substrate of 0.63 eV, against a bar of 0.40 and 1.31 for predicting no change", "least_change_taken_as_resolved": "0.65 eV"}, "hole barrier": {"bar": "missed, with an error in a change of substrate of 0.80 eV, against a bar of 0.40 and 1.71 for predicting no change", "least_change_taken_as_resolved": "0.8 eV"}}, "failed": {"a barrier's change between two metals on one substrate": "an error of 0.44 eV, against a bar of 0.40 and 0.38 for predicting no change", "work of separation": "an error in a change of 1.04 J/m², against a bar of 0.45 and 0.54 for predicting no change"}}, "known_limit": "Against measurements of liquid metals on crystals with a gap, this method's works of separation did worse than predicting no change. They are those of ideal, clean faces, and can be many times the measured ones, above all on diamond, SiC and nitrides.", "warnings": ["Nothing tests how far the two crystals would react in time, or whether this interface could be grown. Other faces, endings or oxygen contents can give very different values."], "substrate": {"formula": "La2O3", "space_group": "P-3m1", "lattice_lengths_A": [3.924, 3.924, 6.077], "face": "(0001)", "cells_in_the_ending": 1, "outer_planes_before_relaxing": "O, La at 0.7 Å, O at 2.1 Å", "on_the_relaxed_bare_face": "each element's outermost atom lies at a depth of 0.0 Å for O and 0.6 Å for La", "hse06_gap_eV": 5.27, "r2scan_rvv10_gap_without_spin_orbit_coupling_eV": 4.18, "spin_orbit_coupling_included": true, "bare_ionisation_energy_eV": 6.37, "bare_electron_affinity_eV": 1.09}, "film": {"formula": "ScRh3", "space_group": "Pm-3m", "lattice_lengths_A": [3.891, 3.891, 3.891], "face": "(100)", "cells_in_the_ending": 1, "outer_planes_before_relaxing": "ScRh, Rh₂ at 1.9 Å", "on_the_relaxed_bare_face": "each element's outermost atom lies at a depth of 0.0 Å for Sc and 0.1 Å for Rh", "note": "The lattice lengths are the unstrained crystal's, and the bare levels the strained film's.", "bare_work_function_eV": 4.4}, "fit": "5 cells of ScRh₃(100) on 6 of La₂O₃(0001), with [010] along [11-20], in 80.0 Å² and 150 atoms; the film is strained by +4.8% and +0.9% in the plane and −3.1% along its normal", "values": {"electron_barrier_eV": 1.54, "hole_barrier_eV": 3.74, "work_of_separation_J_per_m2": 1.61, "shortest_distance_across_A": 2.09, "interface_dipole_eV": 1.77}, "standard_errors": {}, "definitions": {"electron_barrier_eV": "The substrate's conduction edge less the Fermi level.", "hole_barrier_eV": "The Fermi level less the substrate's valence edge.", "work_of_separation_J_per_m2": "The energy to part the interface into two relaxed slabs, with the film still strained.", "shortest_distance_across_A": "The shortest distance between an atom of the substrate and one of the film.", "interface_dipole_eV": "How far joining raises the film's levels against the substrate's, from where a common vacuum level puts them."}, "search": ["the learned potential PET-MAD, with D3's dispersion, relaxed 32 placings of 2 pairs of endings, and has a work of separation of 1.75 J/m² for this one", "La₂O₃ ends, before relaxing and in one cell of its face, in O, La at 0.7 Å, O at 2.1 Å", "ScRh₃ ends, before relaxing and in one cell of its face, in ScRh, Rh₂ at 1.9 Å"], "other_endings": ["in the same DFT with ScRh₃ ending in Rh₂, ScRh at 1.9 Å, which ranks 0.09 J/m² behind: electron barrier 2.45 eV, hole barrier 2.83 eV, dipole +1.38 eV and work of separation 1.52 J/m², with a bare work function of 4.92 eV for ScRh₃ and Rh–O nearest across (its joined cell's furthest atom, of O, moved 0.94 Å)"], "bonding": "shortest distance across 2.09 Å (Sc–O, the film's atom first); contacts within 1.17 times their covalent radii and 0.7 Å of both atoms' shortest: Sc–O 7.5 per nm² at 2.09–2.33 Å, Rh–O 3.7 per nm² at 2.18–2.35 Å, Rh–La 5.0 per nm² at 2.66–2.88 Å", "structure": {"cell_A": [[3.924, 0.0, 0.0], [0.0, 20.39, 0.0], [0.0, 0.0, 40.96]], "symbols": "O La O La O O La O La O O La O La O O La O La O O La O La O O La O La O O La O La O O La O La O O La O La O O La O La O O La O La O O La O La O O La O La O O La O La O O La O La O O La O La O O La O La O O La O La O Rh Rh Sc Rh Rh Rh Sc Rh Rh Rh Sc Rh Rh Rh Sc Rh Rh Rh Sc Rh Rh Rh Sc Rh Rh Rh Sc Rh Rh Rh Sc Rh Rh Rh Sc Rh Rh Rh Sc Rh Rh Rh Sc Rh Rh Rh Sc Rh Rh Rh Sc Rh Rh Rh Sc Rh Rh Rh Sc Rh", "substrate_atoms": 90, "positions_from_the_learned_potential_A": [[3.92, 2.26, 6.54], [1.96, 1.13, 7.17], [0.0, 0.01, 8.7], [3.92, 2.26, 10.2], [1.96, 1.13, 10.87], [-0.0, 2.27, 12.64], [1.96, 1.13, 13.3], [0.0, 0.0, 14.79], [-0.0, 2.27, 16.28], [1.96, 1.13, 16.93], [0.05, 2.23, 18.73], [2.0, 1.16, 19.36], [3.92, 20.15, 21.14], [3.91, 2.17, 22.46], [1.87, 0.93, 23.41], [1.96, 5.66, 6.54], [3.92, 4.53, 7.17], [1.96, 3.4, 8.7], [1.96, 5.66, 10.2], [0.0, 4.53, 10.87], [1.96, 5.66, 12.64], [3.92, 4.53, 13.3], [1.96, 3.4, 14.79], [1.96, 5.66, 16.28], [3.92, 4.53, 16.93], [1.92, 5.61, 18.73], [3.88, 4.52, 19.41], [2.21, 3.09, 20.94], [2.44, 5.79, 22.68], [0.52, 4.42, 23.07], [3.92, 9.06, 6.54], [1.96, 7.92, 7.17], [0.0, 6.8, 8.7], [3.92, 9.06, 10.2], [1.96, 7.93, 10.87], [-0.0, 9.06, 12.64], [1.96, 7.93, 13.3], [-0.0, 6.8, 14.79], [-0.0, 9.06, 16.28], [1.96, 7.93, 16.93], [3.89, 9.08, 18.8], [1.92, 7.84, 19.42], [3.71, 6.76, 20.8], [3.53, 9.37, 22.55], [1.54, 8.08, 23.01], [1.96, 12.46, 6.54], [3.92, 11.32, 7.17], [1.96, 10.2, 8.7], [1.96, 12.46, 10.2], [0.0, 11.33, 10.87], [1.96, 12.46, 12.64], [-0.0, 11.33, 13.3], [1.96, 10.2, 14.79], [1.96, 12.46, 16.28], [-0.0, 11.33, 16.93], [1.99, 12.49, 18.71], [0.02, 11.33, 19.36], [2.07, 10.59, 21.03], [2.13, 12.67, 22.38], [0.19, 11.68, 23.23], [3.92, 15.86, 6.54], [1.96, 14.72, 7.17], [0.0, 13.6, 8.7], [3.92, 15.86, 10.2], [1.96, 14.73, 10.87], [-0.0, 15.86, 12.64], [1.96, 14.73, 13.3], [-0.0, 13.59, 14.79], [-0.0, 15.86, 16.28], [1.96, 14.73, 16.93], [3.92, 15.88, 18.75], [1.95, 14.73, 19.27], [0.02, 13.71, 20.93], [3.82, 15.84, 22.12], [1.84, 15.14, 23.35], [1.96, 19.25, 6.54], [3.92, 18.12, 7.17], [1.96, 17.0, 8.7], [1.96, 19.26, 10.2], [0.0, 18.13, 10.87], [1.96, 19.26, 12.64], [3.92, 18.12, 13.3], [1.96, 16.99, 14.79], [1.96, 19.26, 16.28], [3.92, 18.12, 16.93], [1.98, 19.27, 18.72], [0.02, 18.18, 19.34], [1.96, 17.04, 20.93], [2.06, 19.1, 22.48], [0.1, 17.73, 23.43], [0.94, 14.32, 34.42], [2.9, 16.35, 34.4], [0.94, 16.36, 32.64], [2.9, 14.32, 32.67], [0.94, 14.32, 30.77], [2.9, 16.36, 30.76], [0.95, 16.35, 28.86], [2.9, 14.35, 28.83], [0.86, 14.33, 26.91], [2.94, 16.36, 26.95], [1.05, 16.46, 25.04], [2.8, 14.27, 25.08], [0.94, 10.24, 34.42], [2.9, 12.27, 34.4], [0.94, 12.28, 32.64], [2.9, 10.24, 32.67], [0.94, 10.24, 30.77], [2.9, 12.28, 30.76], [0.92, 12.31, 28.88], [2.9, 10.26, 28.88], [0.95, 10.2, 27.03], [2.83, 12.3, 26.98], [0.75, 12.17, 25.21], [2.93, 10.13, 25.21], [0.94, 6.16, 34.42], [2.9, 8.19, 34.4], [0.94, 8.2, 32.64], [2.9, 6.16, 32.67], [0.94, 6.16, 30.77], [2.9, 8.2, 30.76], [0.95, 8.21, 28.91], [2.91, 6.16, 28.89], [0.95, 6.14, 27.06], [2.95, 8.19, 27.03], [1.12, 8.1, 25.1], [2.91, 6.13, 25.31], [0.94, 2.09, 34.42], [2.9, 4.12, 34.4], [0.94, 4.13, 32.64], [2.9, 2.08, 32.67], [0.94, 2.08, 30.77], [2.9, 4.12, 30.76], [0.93, 4.12, 28.91], [2.88, 2.08, 28.9], [0.88, 2.1, 27.04], [2.87, 4.07, 27.01], [0.83, 4.14, 25.12], [2.87, 2.13, 25.15], [0.94, 18.4, 34.42], [2.9, 0.04, 34.4], [0.94, 0.05, 32.64], [2.9, 18.4, 32.67], [0.94, 18.4, 30.77], [2.9, 0.04, 30.76], [0.94, 0.03, 28.9], [2.92, 18.37, 28.86], [1.04, 18.41, 26.98], [2.91, 0.04, 27.03], [1.0, 0.2, 25.23], [2.99, 18.5, 25.17]], "relaxed_positions_A": [[3.92, 2.26, 6.54], [1.96, 1.13, 7.17], [0.0, 0.01, 8.7], [3.92, 2.26, 10.2], [1.96, 1.13, 10.87], [0.0, 2.27, 12.64], [1.96, 1.13, 13.3], [0.0, 0.0, 14.79], [0.0, 2.27, 16.28], [1.96, 1.13, 16.93], [0.04, 2.22, 18.71], [2.0, 1.16, 19.39], [3.88, 20.18, 21.07], [3.89, 2.17, 22.47], [1.81, 0.91, 23.39], [1.96, 5.66, 6.54], [3.92, 4.53, 7.17], [1.96, 3.4, 8.7], [1.96, 5.66, 10.2], [0.0, 4.53, 10.87], [1.96, 5.66, 12.64], [3.92, 4.53, 13.3], [1.96, 3.4, 14.79], [1.96, 5.66, 16.28], [3.92, 4.53, 16.93], [1.93, 5.61, 18.73], [3.89, 4.52, 19.45], [2.2, 3.09, 20.89], [2.5, 5.82, 22.71], [0.58, 4.42, 23.03], [3.92, 9.06, 6.54], [1.96, 7.92, 7.17], [0.0, 6.8, 8.7], [3.92, 9.06, 10.2], [1.96, 7.93, 10.87], [0.0, 9.06, 12.64], [1.96, 7.93, 13.3], [0.0, 6.8, 14.79], [0.0, 9.06, 16.28], [1.96, 7.93, 16.93], [3.89, 9.08, 18.8], [1.91, 7.83, 19.46], [3.72, 6.72, 20.74], [3.47, 9.43, 22.6], [1.47, 8.09, 22.97], [1.96, 12.46, 6.54], [3.92, 11.32, 7.17], [1.96, 10.2, 8.7], [1.96, 12.46, 10.2], [0.0, 11.33, 10.87], [1.96, 12.46, 12.64], [0.0, 11.33, 13.3], [1.96, 10.2, 14.79], [1.96, 12.46, 16.28], [0.0, 11.33, 16.93], [1.99, 12.51, 18.69], [0.04, 11.33, 19.39], [2.07, 10.63, 20.99], [2.14, 12.74, 22.38], [0.2, 11.74, 23.18], [3.92, 15.86, 6.54], [1.96, 14.72, 7.17], [0.0, 13.6, 8.7], [3.92, 15.86, 10.2], [1.96, 14.73, 10.87], [0.0, 15.86, 12.64], [1.96, 14.73, 13.3], [0.0, 13.59, 14.79], [0.0, 15.86, 16.28], [1.96, 14.73, 16.93], [3.91, 15.89, 18.72], [1.95, 14.74, 19.29], [0.03, 13.74, 20.89], [3.8, 15.86, 22.17], [1.81, 15.15, 23.31], [1.96, 19.25, 6.54], [3.92, 18.12, 7.17], [1.96, 17.0, 8.7], [1.96, 19.26, 10.2], [0.0, 18.13, 10.87], [1.96, 19.26, 12.64], [3.92, 18.12, 13.3], [1.96, 16.99, 14.79], [1.96, 19.26, 16.28], [3.92, 18.12, 16.93], [1.97, 19.26, 18.7], [0.02, 18.18, 19.36], [1.95, 17.03, 20.88], [2.07, 19.11, 22.49], [0.17, 17.79, 23.38], [0.93, 14.31, 34.41], [2.9, 16.34, 34.39], [0.94, 16.35, 32.63], [2.9, 14.31, 32.66], [0.93, 14.31, 30.76], [2.9, 16.35, 30.75], [0.95, 16.33, 28.86], [2.9, 14.32, 28.86], [0.86, 14.33, 26.89], [2.94, 16.36, 26.94], [1.06, 16.44, 25.05], [2.81, 14.3, 25.05], [0.93, 10.23, 34.41], [2.9, 12.26, 34.39], [0.94, 12.27, 32.63], [2.9, 10.23, 32.66], [0.93, 10.23, 30.76], [2.9, 12.27, 30.75], [0.9, 12.29, 28.86], [2.89, 10.24, 28.9], [0.94, 10.19, 27.01], [2.79, 12.31, 26.96], [0.71, 12.17, 25.19], [2.9, 10.13, 25.25], [0.93, 6.15, 34.41], [2.9, 8.19, 34.39], [0.94, 8.2, 32.63], [2.9, 6.15, 32.66], [0.93, 6.15, 30.76], [2.9, 8.19, 30.75], [0.95, 8.19, 28.89], [2.9, 6.15, 28.93], [0.95, 6.14, 27.05], [2.96, 8.18, 27.01], [1.13, 8.09, 25.07], [2.91, 6.13, 25.31], [0.93, 2.08, 34.41], [2.9, 4.11, 34.39], [0.94, 4.12, 32.63], [2.9, 2.08, 32.66], [0.93, 2.08, 30.76], [2.9, 4.11, 30.75], [0.92, 4.12, 28.89], [2.88, 2.08, 28.91], [0.88, 2.11, 27.02], [2.85, 4.06, 26.98], [0.83, 4.15, 25.09], [2.85, 2.11, 25.12], [0.93, 18.39, 34.41], [2.9, 0.03, 34.39], [0.94, 0.04, 32.63], [2.9, 18.39, 32.66], [0.93, 18.39, 30.76], [2.9, 0.03, 30.75], [0.94, 0.03, 28.9], [2.91, 18.37, 28.88], [1.03, 18.4, 26.97], [2.91, 0.04, 27.02], [0.99, 0.18, 25.26], [2.99, 18.49, 25.15]], "largest_force_eV_per_A": 0.058}, "run_times": ["structure search with the learned potential PET-MAD and D3 (150 atoms): 342 s on 16 vCPUs (AMD EPYC).", "r²SCAN+rVV10 potentials and edges of a bulk crystal in our DFT code (5 atoms): 6 s on 16 vCPUs (AMD EPYC).", "HSE06 band edges of a bulk crystal in our DFT code (5 atoms): 7 s on 16 vCPUs (AMD EPYC).", "r²SCAN+rVV10 relaxation of a slab in our DFT code, 5 runs (60 to 150 atoms): 110 to 1,835 s each on 16 vCPUs (AMD EPYC, Intel Xeon).", "r²SCAN+rVV10 single point of a slab in our DFT code, 5 runs (60 to 150 atoms): 22 to 522 s each on 16 vCPUs (AMD EPYC, Intel Xeon)."]}